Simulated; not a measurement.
{"material": "P2₁/c SrNb₂O₆(010) on F-43m GaP(110)", "family": "junctions of semiconductors and insulators", "design": {"substrate": "GaP", "film": "SrNb2O6", "fit": 1}, "method": "One abrupt interface between two stoichiometric slabs in vacuum, at 0 K, with the film strained to the substrate. Indices are on the axes of each space group's standard setting. Each crystal was relaxed beforehand in r²SCAN+rVV10 in VASP. The learned potential PET-MAD ranked its faces and endings, and with D3 chose the arrangement, and but for magnetic metals and some other magnets set the film's thinning and inner displacements and each slab's far face, which DFT holds as they are. r²SCAN+rVV10 in our DFT code (PAW, 480 eV, dipole correction) relaxed up to 6 Å on each side of the interface, and the same atoms of each slab alone, for up to three pairs of endings. The values are those of the pair with the highest work of separation less the cost of its two cuts, which is the potential's less what the bare slabs gain in DFT. Band edges are those of the unstrained bulk crystals in HSE06, plus any spin–orbit shift from r²SCAN in VASP, lined up by the atoms' potentials in each slab's middle, and followed to the interface along any field there.", "check_against_measurements": {"summary": "The valence offsets were compared with published measurements on 103 pairs, whatever face was measured, and the conduction offsets on 40, many of them derived from measured gaps. They were 0.91 and 0.93 eV off (root mean square). Half of the valence offsets were within 0.38 eV, but 19 missed by over 1 eV, and the worst by 3.9 eV. Sorted afterwards, those with a face that is said to be made neutral by a partly filled plane, or with a warning of a field, did no better than predicting no change, and those with a gap of over 6 eV were about 1.2 eV off. The work and the dipole are unchecked. About a fifth of the library was added after this comparison: most of its magnets, ordered alloys and semimetals, every crystal of over 24 atoms, and those with Pr, Nd or a noble gas.", "properties": {"valence offset": {"bar": "missed, with a mean error in a change of 0.92 eV, against a bar of 0.35 and 1.76 for predicting no change", "least_change_taken_as_resolved": "0.95 eV"}, "conduction offset": {"bar": "missed, with a mean error in a change of 0.70 eV, against a bar of 0.35 and 1.42 for predicting no change", "least_change_taken_as_resolved": "0.95 eV"}}}, "known_limit": "Our DFT code often warns that a k-mesh, which is shifted off Γ, lacks the crystal's symmetry. For 107 bulk crystals with that warning, the HSE06 gaps were within 0.1 eV of VASP's. Its effect on the slabs is untested.", "warnings": ["Only those faces of SrNb₂O₆ that have small cells were tried, so it may have one of lower energy.", "Nothing tests how far the two crystals would react in time, or whether this interface could be grown. Other faces, endings or oxygen contents can give very different values."], "caution": "Some of these results are doubtful; see the notes after them.", "substrate": {"formula": "GaP", "space_group": "F-43m", "lattice_lengths_A": [5.434, 5.434, 5.434], "face": "(110)", "cells_in_the_ending": 1, "outer_planes_before_relaxing": "GaP, GaP at 1.9 Å", "on_the_relaxed_bare_face": "each element's outermost atom lies at a depth of 0.0 Å for P and 0.6 Å for Ga", "hse06_gap_eV": 2.21, "r2scan_rvv10_gap_without_spin_orbit_coupling_eV": 1.79, "spin_orbit_coupling_included": true, "bare_ionisation_energy_eV": 5.75, "bare_electron_affinity_eV": 3.54}, "film": {"formula": "SrNb2O6", "space_group": "P2_1/c", "lattice_lengths_A": [7.688, 5.586, 11.003], "face": "(010)", "cells_in_the_ending": 1, "outer_planes_before_relaxing": "O₂, O₃ at 0.4 Å, SrNb₂O at 1.0 Å, SrNb₂O at 1.4 Å", "on_the_relaxed_bare_face": "each element's outermost atom lies at a depth of 0.0 Å for O, 1.0 Å for Nb and 1.1 Å for Sr", "note": "The lattice lengths are the unstrained crystal's, and the bare levels the strained film's.", "hse06_gap_eV": 4.51, "r2scan_rvv10_gap_without_spin_orbit_coupling_eV": 3.51, "spin_orbit_coupling_included": true, "bare_ionisation_energy_eV": 7.63, "bare_electron_affinity_eV": 3.12}, "fit": "1 cell of SrNb₂O₆(010) on 4 of GaP(110), with [100] along [1-10], in 83.5 Å² and 206 atoms; the film is strained by +0.0% and −1.3% in the plane and +0.7% along its normal", "values": {"valence_offset_eV": -3.04, "conduction_offset_eV": -0.74, "work_of_separation_J_per_m2": 0.58, "shortest_distance_across_A": 1.99, "interface_dipole_eV": -1.15, "alignment": "staggered (type II), with the lower conduction edge in SrNb₂O₆ and the higher valence edge in GaP"}, "standard_errors": {}, "definitions": {"valence_offset_eV": "The film's valence edge less the substrate's.", "conduction_offset_eV": "The film's conduction edge less the substrate's.", "work_of_separation_J_per_m2": "The energy to part the interface into two relaxed slabs, with the film still strained.", "shortest_distance_across_A": "The shortest distance between an atom of the substrate and one of the film.", "interface_dipole_eV": "How far joining raises the film's levels against the substrate's, from where a common vacuum level puts them."}, "search": ["the learned potential PET-MAD, with D3's dispersion, relaxed 32 placings, and has a work of separation of 0.59 J/m² for this one", "GaP ends, before relaxing and in one cell of its face, in GaP, GaP at 1.9 Å", "SrNb₂O₆ ends, before relaxing and in one cell of its face, in O₂, O₃ at 0.4 Å, SrNb₂O at 1.0 Å, SrNb₂O at 1.4 Å"], "other_endings": [], "bonding": "shortest distance across 1.99 Å (O–Ga, the film's atom first); contacts within 1.17 times their covalent radii and 0.7 Å of both atoms' shortest: O–Ga 2.4 per nm² at 1.99 Å", "structure": {"cell_A": [[7.685, 0.0, 0.0], [0.0, 10.869, 0.0], [0.0, 0.0, 51.84]], "symbols": "Ga P Ga P Ga P Ga P Ga P Ga P Ga P Ga P Ga P Ga P Ga P Ga P Ga P Ga P Ga P Ga P Ga P Ga P Ga P Ga P Ga P Ga P Ga P Ga P Ga P Ga P Ga P Ga P Ga P Ga P Ga P Ga P Ga P Ga P Ga P Ga P Ga P Ga P Ga P Ga P O O O O O Sr Nb O Nb Nb O Nb Sr O O O O O O O O O O Sr Nb O Nb Nb O Nb Sr O O O O O O O O O O Sr Nb O Nb Nb O Nb Sr O O O O O O O O O O Sr Nb O Nb Nb O Nb Sr O O O O O O O O O O Sr Nb O Nb Nb O Nb Sr O O O O O O O O O O Sr Nb O Nb Nb O Nb Sr O O O O O O O O O O Sr Nb O Nb Nb O Nb Sr O O O O O", "substrate_atoms": 80, "positions_from_the_learned_potential_A": [[1.92, 2.34, 7.23], [7.68, 1.2, 6.63], [7.68, 0.0, 8.68], [1.92, 4.08, 8.77], [1.92, 2.7, 10.7], [7.68, 1.34, 10.66], [0.0, 0.0, 12.6], [1.92, 4.08, 12.6], [1.92, 2.72, 14.52], [0.0, 1.36, 14.52], [0.0, 0.0, 16.44], [1.92, 4.08, 16.44], [1.92, 2.72, 18.36], [0.0, 1.36, 18.36], [0.01, 0.06, 20.34], [1.92, 3.99, 20.33], [1.92, 2.71, 22.38], [0.01, 1.32, 22.4], [7.67, 10.44, 24.09], [1.93, 4.22, 24.32], [1.92, 7.77, 7.23], [7.68, 6.64, 6.63], [7.68, 5.44, 8.68], [1.92, 9.51, 8.77], [1.92, 8.14, 10.7], [7.68, 6.77, 10.66], [0.0, 5.43, 12.6], [1.92, 9.51, 12.6], [1.92, 8.15, 14.52], [0.0, 6.79, 14.52], [0.0, 5.43, 16.44], [1.92, 9.51, 16.44], [1.92, 8.15, 18.36], [0.0, 6.79, 18.36], [0.0, 5.35, 20.2], [1.92, 9.57, 20.24], [1.92, 8.17, 22.12], [7.68, 6.84, 21.98], [7.67, 5.25, 23.6], [1.91, 9.13, 24.19], [5.76, 2.34, 7.23], [3.84, 1.2, 6.63], [3.84, 0.0, 8.68], [5.76, 4.08, 8.77], [5.77, 2.7, 10.7], [3.84, 1.34, 10.66], [3.84, 0.0, 12.6], [5.76, 4.08, 12.6], [5.76, 2.72, 14.52], [3.84, 1.36, 14.52], [3.84, 0.0, 16.44], [5.76, 4.08, 16.44], [5.76, 2.72, 18.36], [3.84, 1.36, 18.36], [3.84, 0.07, 20.34], [5.76, 3.99, 20.33], [5.76, 2.67, 22.37], [3.83, 1.32, 22.4], [3.84, 10.44, 24.1], [5.77, 4.15, 24.34], [5.76, 7.77, 7.23], [3.84, 6.64, 6.63], [3.84, 5.44, 8.68], [5.76, 9.51, 8.77], [5.77, 8.14, 10.7], [3.84, 6.77, 10.66], [3.84, 5.43, 12.6], [5.76, 9.51, 12.6], [5.76, 8.15, 14.52], [3.84, 6.79, 14.52], [3.84, 5.43, 16.44], [5.76, 9.51, 16.44], [5.76, 8.15, 18.36], [3.84, 6.79, 18.36], [3.84, 5.35, 20.2], [5.76, 9.58, 20.23], [5.76, 8.18, 22.09], [3.85, 6.84, 21.98], [3.87, 5.25, 23.61], [5.75, 9.15, 24.13], [3.71, 0.67, 45.2], [0.07, 0.66, 45.21], [5.74, 9.54, 44.87], [3.62, 3.76, 44.73], [0.17, 3.75, 44.73], [5.73, 6.33, 43.98], [3.9, 9.85, 44.22], [5.73, 2.0, 43.83], [7.63, 9.84, 44.22], [7.67, 2.14, 43.97], [1.9, 9.56, 44.39], [3.8, 2.15, 43.97], [1.89, 5.28, 43.7], [7.44, 8.0, 43.42], [4.02, 8.01, 43.42], [1.89, 1.88, 43.4], [7.46, 10.78, 42.69], [4.05, 10.78, 42.69], [4.07, 5.52, 42.47], [7.39, 5.51, 42.46], [1.88, 7.21, 42.0], [4.04, 2.67, 41.95], [7.43, 2.65, 41.94], [1.9, 0.24, 41.4], [3.69, 7.47, 41.47], [1.9, 4.32, 41.36], [7.65, 7.47, 41.45], [0.03, 4.28, 41.04], [5.73, 7.49, 41.28], [3.95, 4.29, 41.02], [5.74, 0.91, 41.08], [0.36, 9.04, 40.48], [3.41, 9.03, 40.46], [5.75, 4.42, 40.44], [0.19, 6.2, 40.02], [3.59, 6.19, 40.02], [3.55, 0.73, 39.65], [0.24, 0.74, 39.64], [5.75, 9.91, 39.22], [3.42, 3.6, 39.18], [0.34, 3.61, 39.16], [5.73, 6.3, 38.62], [3.98, 9.75, 38.62], [5.72, 2.03, 38.59], [0.06, 9.73, 38.58], [7.56, 2.01, 38.25], [1.9, 9.71, 38.24], [3.64, 2.0, 38.21], [1.89, 5.46, 38.21], [7.28, 8.14, 37.67], [4.2, 8.15, 37.64], [1.87, 1.84, 37.62], [7.39, 0.14, 37.19], [4.07, 0.15, 37.19], [4.08, 5.58, 36.83], [7.38, 5.57, 36.83], [1.87, 7.27, 36.4], [4.2, 2.72, 36.38], [7.28, 2.71, 36.35], [1.89, 0.02, 35.8], [3.64, 7.43, 35.81], [1.9, 4.28, 35.77], [7.56, 7.44, 35.77], [0.06, 4.3, 35.43], [5.72, 7.48, 35.43], [3.98, 4.32, 35.4], [5.73, 0.86, 35.4], [0.34, 9.04, 34.86], [3.42, 9.03, 34.83], [5.75, 4.48, 34.8], [0.23, 6.18, 34.38], [3.55, 6.17, 34.37], [3.55, 0.73, 34.02], [0.24, 0.74, 34.02], [5.75, 9.91, 33.59], [3.42, 3.6, 33.56], [0.34, 3.61, 33.53], [5.73, 6.3, 32.99], [3.98, 9.75, 33.0], [5.72, 2.03, 32.96], [0.06, 9.73, 32.96], [7.56, 2.01, 32.63], [1.9, 9.71, 32.62], [3.64, 2.0, 32.59], [1.89, 5.46, 32.59], [7.28, 8.14, 32.05], [4.2, 8.15, 32.02], [1.87, 1.84, 31.99], [7.39, 0.14, 31.57], [4.07, 0.15, 31.56], [4.06, 5.59, 31.18], [7.41, 5.58, 31.17], [1.87, 7.32, 30.75], [4.2, 2.72, 30.73], [7.28, 2.72, 30.71], [1.88, 10.84, 30.23], [3.66, 7.41, 30.21], [1.91, 4.22, 30.11], [7.55, 7.42, 30.17], [0.07, 4.29, 29.76], [5.72, 7.42, 29.76], [3.95, 4.3, 29.73], [5.72, 0.8, 29.84], [0.24, 9.08, 29.29], [3.55, 9.07, 29.28], [5.74, 4.5, 29.21], [0.28, 6.2, 28.74], [3.51, 6.18, 28.73], [3.53, 0.83, 28.47], [0.2, 0.84, 28.47], [5.74, 9.98, 27.87], [3.56, 3.62, 27.86], [0.21, 3.63, 27.85], [5.74, 6.22, 27.43], [3.89, 9.61, 27.37], [5.72, 2.05, 26.97], [7.64, 9.61, 27.36], [7.66, 1.94, 27.05], [1.89, 9.53, 27.29], [3.66, 1.94, 27.04], [1.9, 6.81, 26.88], [7.39, 7.96, 26.67], [4.1, 7.96, 26.67], [1.87, 1.96, 26.4], [7.56, 0.16, 25.94], [3.92, 0.16, 25.95]], "relaxed_positions_A": [[1.92, 2.34, 7.23], [7.68, 1.2, 6.63], [7.68, 0.0, 8.68], [1.92, 4.08, 8.77], [1.92, 2.7, 10.7], [7.68, 1.34, 10.66], [0.0, 0.0, 12.6], [1.92, 4.08, 12.6], [1.92, 2.72, 14.52], [0.0, 1.36, 14.52], [0.0, 0.0, 16.44], [1.92, 4.08, 16.44], [1.92, 2.72, 18.36], [0.0, 1.36, 18.36], [0.01, 0.07, 20.34], [1.92, 3.99, 20.34], [1.93, 2.72, 22.39], [0.01, 1.32, 22.42], [7.66, 10.43, 24.08], [1.94, 4.24, 24.34], [1.92, 7.77, 7.23], [7.68, 6.64, 6.63], [7.68, 5.44, 8.68], [1.92, 9.51, 8.77], [1.92, 8.14, 10.7], [7.68, 6.77, 10.66], [0.0, 5.43, 12.6], [1.92, 9.51, 12.6], [1.92, 8.15, 14.52], [0.0, 6.79, 14.52], [0.0, 5.43, 16.44], [1.92, 9.51, 16.44], [1.92, 8.15, 18.36], [0.0, 6.79, 18.36], [0.0, 5.35, 20.21], [1.92, 9.57, 20.26], [1.92, 8.18, 22.13], [7.68, 6.85, 21.99], [7.69, 5.26, 23.61], [1.91, 9.13, 24.21], [5.76, 2.34, 7.23], [3.84, 1.2, 6.63], [3.84, 0.0, 8.68], [5.76, 4.08, 8.77], [5.77, 2.7, 10.7], [3.84, 1.34, 10.66], [3.84, 0.0, 12.6], [5.76, 4.08, 12.6], [5.76, 2.72, 14.52], [3.84, 1.36, 14.52], [3.84, 0.0, 16.44], [5.76, 4.08, 16.44], [5.76, 2.72, 18.36], [3.84, 1.36, 18.36], [3.84, 0.07, 20.34], [5.76, 3.99, 20.34], [5.77, 2.68, 22.38], [3.83, 1.32, 22.42], [3.85, 10.43, 24.08], [5.78, 4.16, 24.36], [5.76, 7.77, 7.23], [3.84, 6.64, 6.63], [3.84, 5.44, 8.68], [5.76, 9.51, 8.77], [5.77, 8.14, 10.7], [3.84, 6.77, 10.66], [3.84, 5.43, 12.6], [5.76, 9.51, 12.6], [5.76, 8.15, 14.52], [3.84, 6.79, 14.52], [3.84, 5.43, 16.44], [5.76, 9.51, 16.44], [5.76, 8.15, 18.36], [3.84, 6.79, 18.36], [3.84, 5.35, 20.21], [5.77, 9.59, 20.24], [5.77, 8.19, 22.1], [3.86, 6.85, 21.99], [3.88, 5.27, 23.6], [5.76, 9.13, 24.16], [3.7, 0.67, 45.23], [0.06, 0.66, 45.24], [5.73, 9.54, 44.9], [3.61, 3.76, 44.76], [0.16, 3.76, 44.76], [5.72, 6.34, 44.01], [3.89, 9.85, 44.25], [5.72, 2.01, 43.86], [7.62, 9.84, 44.25], [7.66, 2.15, 44.0], [1.89, 9.56, 44.42], [3.79, 2.16, 44.0], [1.88, 5.28, 43.73], [7.43, 8.01, 43.45], [4.01, 8.01, 43.44], [1.88, 1.88, 43.43], [7.45, 10.79, 42.72], [4.04, 10.79, 42.72], [4.06, 5.52, 42.5], [7.38, 5.51, 42.49], [1.87, 7.22, 42.03], [4.03, 2.67, 41.98], [7.42, 2.66, 41.97], [1.89, 0.25, 41.43], [3.68, 7.47, 41.5], [1.89, 4.32, 41.38], [7.64, 7.48, 41.48], [0.02, 4.28, 41.07], [5.72, 7.49, 41.31], [3.94, 4.3, 41.05], [5.73, 0.91, 41.11], [0.35, 9.04, 40.51], [3.4, 9.03, 40.49], [5.74, 4.42, 40.47], [0.18, 6.21, 40.05], [3.58, 6.19, 40.05], [3.54, 0.74, 39.68], [0.22, 0.75, 39.67], [5.74, 9.92, 39.25], [3.41, 3.6, 39.21], [0.33, 3.61, 39.19], [5.72, 6.3, 38.65], [3.97, 9.76, 38.65], [5.71, 2.04, 38.62], [0.05, 9.74, 38.61], [7.55, 2.01, 38.28], [1.89, 9.71, 38.27], [3.63, 2.0, 38.24], [1.88, 5.46, 38.24], [7.27, 8.14, 37.7], [4.19, 8.15, 37.67], [1.86, 1.84, 37.65], [7.38, 0.14, 37.22], [4.06, 0.15, 37.22], [4.07, 5.59, 36.86], [7.37, 5.57, 36.85], [1.86, 7.27, 36.43], [4.19, 2.72, 36.41], [7.27, 2.71, 36.38], [1.88, 0.02, 35.83], [3.63, 7.44, 35.84], [1.89, 4.28, 35.8], [7.55, 7.45, 35.8], [0.05, 4.3, 35.46], [5.71, 7.48, 35.46], [3.97, 4.32, 35.43], [5.72, 0.86, 35.43], [0.33, 9.05, 34.89], [3.41, 9.03, 34.86], [5.74, 4.48, 34.83], [0.22, 6.18, 34.41], [3.54, 6.17, 34.4], [3.54, 0.74, 34.05], [0.22, 0.75, 34.05], [5.74, 9.92, 33.62], [3.41, 3.6, 33.59], [0.33, 3.61, 33.56], [5.72, 6.3, 33.02], [3.97, 9.76, 33.03], [5.71, 2.04, 32.99], [0.05, 9.74, 32.99], [7.55, 2.01, 32.65], [1.89, 9.71, 32.65], [3.63, 2.0, 32.62], [1.88, 5.46, 32.62], [7.27, 8.14, 32.08], [4.19, 8.15, 32.05], [1.86, 1.84, 32.02], [7.38, 0.14, 31.6], [4.06, 0.15, 31.59], [4.05, 5.6, 31.22], [7.41, 5.58, 31.21], [1.87, 7.33, 30.78], [4.2, 2.72, 30.78], [7.27, 2.72, 30.76], [1.87, 10.84, 30.22], [3.66, 7.41, 30.23], [1.9, 4.22, 30.19], [7.55, 7.42, 30.19], [0.08, 4.28, 29.79], [5.71, 7.42, 29.81], [3.95, 4.3, 29.76], [5.71, 0.8, 29.85], [0.22, 9.08, 29.34], [3.55, 9.07, 29.32], [5.74, 4.49, 29.24], [0.27, 6.18, 28.76], [3.51, 6.17, 28.76], [3.53, 0.82, 28.49], [0.17, 0.83, 28.49], [5.73, 9.95, 27.92], [3.54, 3.59, 27.93], [0.22, 3.6, 27.92], [5.74, 6.22, 27.44], [3.89, 9.62, 27.39], [5.71, 2.06, 27.01], [7.63, 9.62, 27.39], [7.64, 1.93, 27.06], [1.89, 9.56, 27.36], [3.64, 1.93, 27.05], [1.89, 6.79, 26.88], [7.4, 7.96, 26.72], [4.07, 7.96, 26.71], [1.85, 1.96, 26.42], [7.54, 0.16, 25.98], [3.93, 0.16, 25.98]], "largest_force_eV_per_A": 0.047}, "notes_on_the_results": {"warnings": ["The joined cell has rearranged, moving an atom of Sr in SrNb₂O₆ by 1.3 Å, and another search could end elsewhere.", "Alone, the slab of SrNb₂O₆ has rearranged, moving an atom of Sr by 1.5 Å, much as in the joined cell. Its bare levels are that slab's, and the work is measured against it."]}, "run_times": ["structure search with the learned potential PET-MAD and D3 (206 atoms): 643 s on 16 vCPUs (AMD EPYC).", "r²SCAN+rVV10 potentials and edges of a bulk crystal in our DFT code, 2 runs (2 to 36 atoms): 3 to 17 s each on 16 vCPUs (AMD EPYC).", "HSE06 band edges of a bulk crystal in our DFT code (2 atoms): 8 s on 16 vCPUs (Intel Xeon).", "HSE06 band edges of a bulk crystal in our DFT code (36 atoms): 12 s on 60 vCPUs (AMD EPYC).", "r²SCAN+rVV10 relaxation of a slab in our DFT code, 3 runs (80 to 206 atoms): 50 to 1,137 s each on 16 vCPUs (Intel Xeon).", "r²SCAN+rVV10 single point of a slab in our DFT code, 3 runs (80 to 206 atoms): 82 to 266 s each on 16 vCPUs (AMD EPYC)."]}